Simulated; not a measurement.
{"formula": "La4Pt7", "space_group": "C222", "property": "orbital make-up of the electronic states", "method": {"name": "r²SCAN, with Löwdin's projections of the states", "program": "our DFT code", "known_error": "In our tests on 61 crystals, our DFT code and VASP agreed within 0.05 eV on a centre and 1 point on a share nine times in ten, but another choice of orbitals often changes a share by 10 to 60% of itself, and typically moves a centre by 0.1 eV, or by 0.3 for an early metal's d and 0.7 for a metal's p."}, "notes": ["Our DFT code projects the states on free atoms' orbitals, made orthogonal by Löwdin's method, and our own script averages over energy, so counts and shares are approximate.", "A shell's centre is the mean energy of the middle 80% of its filled states, over all its element's atoms, and its marks are the means around their 10% and 90% points. Its count includes its share of the bonds, so a formally empty shell has one too.", "Energies are from the Fermi level, and states are counted down to −12 eV, or −17 for La 5d. A shell may have gaps between its marks, so its centre is a mean and needn't be a level. Weight in a distant band can pull a mark far out, and the centre too.", "Densities of states are of both spins, and are converged to about 5%, except beside narrow peaks and in dips. Those at the Fermi level are averaged over about 0.1 eV, so beside a steep edge they take in its tail.", "The rest of the states lies in shells that aren't named, such as most elements' outer s, or in no orbital, as between the atoms. Most metals' empty p shells aren't projected on, so their neighbours' counts and shares take in part of that weight.", "The d shell of La is wide enough to take in part of the neighbours' states, so its weight in the filled states and at the Fermi level can be too high.", "The f shell of La is empty in the free atom, so its count is mixed in from other states, and its weight in the filled states and at the Fermi level depends much on the projection.", "These states are calculated without spin–orbit coupling, which would split Pt 5d."], "values": {"filled_shells": {"La 5d": {"electrons_per_atom": 2.0, "centre_eV": -3.3, "lower_mark_eV": -5.2, "upper_mark_eV": -0.6}, "La 4f": {"electrons_per_atom": 0.2, "centre_eV": -2.64, "lower_mark_eV": -4.4, "upper_mark_eV": -0.6}, "Pt 5d": {"electrons_per_atom": 9.0, "centre_eV": -3.25, "lower_mark_eV": -4.8, "upper_mark_eV": -1.6}}, "states_at_the_fermi_level_per_eV_per_atom": 0.53, "mean_states_per_eV_per_atom_in_ranges_from_the_fermi_level": {"−1.5 to 0 eV": 0.49, "−0.3 to 0 eV": 0.42, "0 to 0.3 eV": 0.66, "0 to 1.5 eV": 0.62}, "shares_at_the_fermi_level_percent": {"La 5d": 42, "Pt 5d": 24, "La 4f": 4, "the rest": 30}, "states_at_the_fermi_level_per_eV_per_atom_of_its_element": {"La 5d": 0.61, "La 4f": 0.063, "Pt 5d": 0.2}}, "structure": {"cell": {"a": 5.795, "b": 14.642, "c": 5.837}, "sites": [["La", "2a", 0, 0, 0], ["La", "2c", 0.5, 0, 0.5], ["La", "4k", 0.25, 0.25, 0.7196], ["Pt", "2b", 0, 0.5, 0], ["Pt", "4h", 0, 0.0957, 0.5], ["Pt", "8l", 0.1822, 0.3427, 0.1791]], "relaxed_in": "r²SCAN", "starting_structure": "a guess, made by putting other elements into another crystal's structure, and relaxing or resizing it with learned potentials"}, "ground_state": {"method": "r²SCAN", "program": "our DFT code", "energy_above_hull_meV_per_atom": 2, "magnetic_order": "none"}, "notes_on_the_results": {"notes": ["Within 1.5 eV of the Fermi level the density of states, per eV and atom and averaged over about 0.1 eV, is highest (0.90) at +1.40 eV. Within 1.5 eV of the Fermi level it is lowest (0.37) at +0.45 eV."]}, "run_times": {"this_property": ["Our DFT code, r²SCAN single point with density of states (11 atoms, 294 k-points, 1,584-point k-mesh for the density of states): 80 s on 16 vCPUs (AMD EPYC)."]}}